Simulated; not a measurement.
{"series": "Pairs of a vacancy of B with a defect on a site of B in zinc-blende BN, at the charge 0", "what_changes": "the partner", "about": "These values are gathered from the members' own records, and the series may have further members that aren't given here. A pair of members is compared in the methods that have both. The methods disagree on it if two put it in opposite orders, each by more than any stated margin, and it's otherwise too close to tell if one is within that margin. Signs are counted likewise. A percentage is null where the mean size is within the margin. Agreement between methods doesn't show that they're right.", "quantities": [{"quantity": "the relaxation volume, in Å³", "methods_and_checks": ["Plane-wave PAW DFT, from supercells' stresses, with each method on its own lattice. Against measurements, and as a share of their mean size, HSE06 missed the volumes of 12 dopants in Si, Ge, GaAs and diamond by 20% on average, the pressure shifts of 16 levels in Si, Ge, GaAs and InP by 19%, and the traceless dipoles of 6 defects in Si and diamond by 26%, with every clear sign right. Most of those levels' shifts are largely the band's own. No other host was checked, and so no oxide or nitride."], "members": [{"member": "Be on a site of B", "HSE06": 4.8, "DD-r²SCAN": 5.0, "r²SCAN": 4.4}, {"member": "C on a site of B", "HSE06": -0.3, "DD-r²SCAN": -0.3, "r²SCAN": -0.2}, {"member": "Si on a site of B", "HSE06": 7.7, "DD-r²SCAN": 7.7, "r²SCAN": 7.7}], "agreement": {"margin": 0.7, "all methods": {"on_each_member's_sign": {"agree": 2, "disagree": 0, "too_close_to_tell": 1}, "on_each_pair's_order": {"agree": 3, "disagree": 0}}, "DD-r²SCAN against HSE06": {"on_each_member's_sign": {"agree": 2, "disagree": 0, "too_close_to_tell": 1}, "on_each_pair's_order": {"agree": 3, "disagree": 0}, "mean_difference": 0.0667, "mean_absolute_difference_as_percent_of_the_mean_size": 1.6, "mean_absolute_difference_in_changes_between_members_as_percent_of_their_mean_size": 2.5}, "r²SCAN against HSE06": {"on_each_member's_sign": {"agree": 2, "disagree": 0, "too_close_to_tell": 1}, "on_each_pair's_order": {"agree": 3, "disagree": 0}, "mean_difference": -0.1, "mean_absolute_difference_as_percent_of_the_mean_size": 3.9, "mean_absolute_difference_in_changes_between_members_as_percent_of_their_mean_size": 6.2}}}]}